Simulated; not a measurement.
{"formula": "CaPdAu5", "space_group": "I-4m2", "property": "orbital make-up of the electronic states", "method": {"name": "r²SCAN, with Löwdin's projections of the states", "program": "our DFT code", "known_error": "In our tests on 61 crystals, our DFT code and VASP agreed within 0.05 eV on a centre and 1 point on a share nine times in ten, but another choice of orbitals often changes a share by 10 to 60% of itself, and typically moves a centre by 0.1 eV, or by 0.3 for an early metal's d and 0.7 for a metal's p."}, "notes": ["Our DFT code projects the states on free atoms' orbitals, made orthogonal by Löwdin's method, and our own script averages over energy, so counts and shares are approximate.", "A shell's centre is the mean energy of the middle 80% of its filled states, over all its element's atoms, and its marks are the means around their 10% and 90% points. Its count includes its share of the bonds, so a formally empty shell has one too.", "Energies are from the Fermi level, and states are counted down to −12 eV. A shell may have gaps between its marks, so its centre is a mean and needn't be a level. Weight in a distant band can pull a mark far out, and the centre too.", "Densities of states are of both spins, and are converged to about 5%, except beside narrow peaks and in dips. Those at the Fermi level are averaged over about 0.1 eV, so beside a steep edge they take in its tail.", "The empty d shell of Ca is projected on for the shares, and not for the counts.", "The d shell of Ca is wide enough to take in part of the neighbours' states, so its weight at the Fermi level can be too high.", "These states are calculated without spin–orbit coupling, which would split Au 5d."], "caution": "Some of these results are doubtful; see the notes after them.", "structure": {"cell": {"a": 7.016, "c": 5.412}, "sites": [["Ca", "2a", 0, 0, 0], ["Pd", "2c", 0, 0.5, 0.25], ["Au", "2d", 0, 0.5, 0.75], ["Au", "8g", 0.3019, 0.3019, 0]], "relaxed_in": "r²SCAN", "starting_structure": "a guess, made by putting other elements into another crystal's structure, and relaxing or resizing it with learned potentials"}, "values": {"filled_shells": {"Pd 4d": {"electrons_per_atom": 9.5, "centre_eV": -2.4, "lower_mark_eV": -5.2, "upper_mark_eV": -1.1}, "Au 5d": {"electrons_per_atom": 9.8, "centre_eV": -4.43, "lower_mark_eV": -6.1, "upper_mark_eV": -2.4}}, "states_at_the_fermi_level_per_eV_per_atom": 0.3, "mean_states_per_eV_per_atom_in_ranges_from_the_fermi_level": {"−1.5 to 0 eV": 0.48, "−0.3 to 0 eV": 0.24, "0 to 0.3 eV": 0.32, "0 to 1.5 eV": 0.37}, "shares_at_the_fermi_level_percent": {"Au 5d": 20, "Pd 4d": 12, "Ca 3d": 7, "the rest": 61}, "states_at_the_fermi_level_per_eV_per_atom_of_its_element": {"Ca 3d": 0.14, "Pd 4d": 0.25, "Au 5d": 0.085}}, "ground_state": {"method": "r²SCAN", "program": "our DFT code", "energy_above_hull_meV_per_atom": 0, "magnetic_order": "none"}, "notes_on_the_results": {"notes": ["Within 1.5 eV of the Fermi level the density of states, per eV and atom and averaged over about 0.1 eV, is highest (0.92) at −1.40 eV. Within 1.5 eV of the Fermi level it is lowest (0.21) at −0.30 eV.", "The rest of the states lies in shells that aren't named, such as most elements' outer s, or in no orbital, as between the atoms. At the Fermi level it is so large that the named shells are a poor description. Most metals' empty p shells aren't projected on, so their neighbours' counts and shares take in part of that weight."]}, "run_times": {"this_property": ["Our DFT code, r²SCAN single point with density of states, 2 runs (7 atoms, 8×8×8 k-mesh, 15×15×15 k-mesh for the density of states): 21 to 28 s each on 16 vCPUs (AMD EPYC).", "Of these, the runs added for the analysis of the shells (methods run: r²SCAN) used 5.6 vCPU-minutes.", "Of these, the runs added for the analysis of the Fermi level (methods run: r²SCAN) used 7.5 vCPU-minutes.", "A calculation may also rest on runs that weren't added for it."]}}